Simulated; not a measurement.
{"material": "amorphous Ge₃₆Si₉Te₂₈.₆Se₂₆.₄", "family": "chalcogenide glasses", "design": {"Ge": 36, "As": 0, "Sb": 0, "Si": 9, "Ga": 0, "chalcogens": {"Te": 52, "Se": 48}}, "nominal_atomic_percent": {"Ge": 36, "Si": 9, "Te": 28.6, "Se": 26.4}, "method": "One small cell of this glass, which a learned potential quenched from the melt. r²SCAN-D3 in the DFT code relaxed the atoms without spin, in a cell whose volume the potential had set, and HSE06 was run on the result. A gap lies between a cell's highest filled and lowest empty levels at Γ. The gap without tail states leaves about four orbitals per hundred atoms out of each band. The formation energy is from the elements' crystals, with no correction. The quench is many orders of magnitude faster than any real melt's, and the glass has no hydrogen or pores, so a deposited film may be denser or lighter. This composition may crystallise or unmix when it is really melted. In tests r²SCAN-D3 lowered the potential's resting cells by 20 to 75 meV/atom, so the potential's structures are approximate.", "check_against_measurements": "None of these values has been checked against measurements.", "atoms_in_the_cell": {"Ge": 28, "Se": 21, "Si": 7, "Te": 22}, "shows_crystalline_order": false, "formation_energy_ev_per_atom": -0.074, "r2scan_gap_ev": 0.756, "r2scan_gap_without_tail_states_ev": 1.4, "hse06_gap_ev": 1.07, "hse06_gap_without_tail_states_ev": 1.772, "relaxation": {"converged": true, "steps": 14, "energy_change_ev": -2.409, "largest_force_left_ev_per_angstrom": 0.042}, "structure_from_the_learned_potential": {"cubic_cell_side_angstrom": 13.361, "positions_angstrom": {"Ge": [[1.858, 12.548, 2.516], [8.031, 7.425, 6.521], [1.084, 4.038, 0.362], [12.911, 6.68, 2.067], [10.083, 6.35, 9.768], [3.406, 8.702, 11.316], [11.538, 8.695, 8.828], [12.349, 3.305, 11.292], [2.141, 10.756, 8.604], [9.213, 8.746, 3.293], [6.653, 6.524, 3.0], [2.453, 8.766, 4.13], [9.056, 5.261, 5.772], [5.954, 5.386, 11.598], [8.344, 0.279, 4.211], [4.836, 1.254, 8.995], [4.487, 6.505, 1.569], [6.32, 4.439, 8.076], [6.231, 11.523, 10.366], [8.693, 8.26, 13.065], [2.407, 0.214, 11.357], [10.59, 11.097, 1.124], [1.748, 10.332, 1.433], [5.109, 0.892, 3.423], [1.034, 5.265, 3.609], [6.501, 2.877, 2.784], [9.333, 11.475, 8.264], [8.225, 3.387, 9.419]], "Se": [[6.854, 8.422, 4.533], [6.598, 11.806, 7.796], [11.226, 9.178, 12.803], [13.111, 0.207, 2.022], [8.004, 1.683, 6.196], [6.431, 12.297, 3.84], [3.709, 1.119, 5.363], [5.326, 4.492, 5.84], [9.945, 12.607, 12.62], [8.219, 10.107, 1.388], [3.827, 9.424, 2.245], [4.437, 9.926, 9.481], [2.901, 6.455, 4.578], [8.611, 9.949, 10.226], [8.451, 1.009, 9.739], [12.464, 5.903, 10.714], [12.097, 3.779, 0.342], [4.936, 0.544, 11.292], [4.375, 3.584, 9.187], [0.315, 13.282, 5.901], [1.953, 3.364, 2.487]], "Si": [[2.296, 12.746, 4.893], [12.304, 0.43, 4.142], [10.412, 10.8, 11.385], [7.056, 4.611, 4.392], [7.005, 0.674, 7.996], [12.968, 4.435, 5.376], [0.655, 6.052, 8.992]], "Te": [[5.578, 7.882, 12.78], [8.675, 1.729, 2.031], [2.414, 0.223, 8.586], [1.522, 10.345, 12.175], [12.046, 11.312, 9.528], [11.368, 6.425, 5.132], [3.736, 0.382, 1.245], [5.285, 4.018, 0.654], [11.307, 2.735, 4.457], [0.439, 8.084, 7.539], [13.299, 9.181, 3.146], [8.702, 4.703, 11.679], [1.802, 2.997, 11.395], [9.944, 9.26, 6.735], [9.027, 6.414, 1.765], [2.892, 6.344, 10.172], [3.227, 10.609, 5.967], [6.648, 6.987, 8.691], [0.808, 3.939, 7.561], [10.429, 12.11, 4.483], [1.597, 6.635, 0.28], [10.265, 4.199, 8.012]]}}, "structure_relaxed_by_dft": {"cubic_cell_side_angstrom": 13.361, "positions_angstrom": {"Ge": [[1.68, 12.345, 2.258], [8.168, 7.352, 6.661], [1.069, 4.186, 0.551], [12.689, 6.752, 2.264], [9.876, 6.249, 10.025], [3.588, 8.515, 11.052], [11.645, 8.637, 9.095], [12.364, 3.337, 11.369], [2.216, 10.693, 8.709], [9.405, 8.812, 3.352], [6.733, 6.796, 2.794], [2.291, 8.897, 3.979], [8.851, 5.003, 6.034], [6.098, 5.287, 11.691], [8.16, 0.297, 4.111], [4.885, 1.339, 8.881], [4.134, 6.897, 1.529], [6.51, 4.406, 7.728], [5.929, 11.285, 10.102], [8.914, 8.325, 13.167], [2.644, 0.247, 11.36], [10.862, 11.074, 1.212], [1.21, 10.132, 1.055], [4.933, 1.004, 3.233], [0.938, 5.423, 3.745], [6.421, 3.046, 2.657], [9.369, 11.451, 8.259], [8.156, 3.325, 9.475]], "Se": [[7.148, 8.499, 4.669], [6.547, 11.692, 7.637], [11.398, 9.216, 12.716], [13.041, 0.346, 2.09], [7.66, 1.713, 6.041], [6.247, 12.378, 3.627], [3.431, 1.116, 5.133], [5.223, 4.697, 5.634], [10.395, 12.722, 12.737], [8.405, 10.17, 1.48], [3.531, 9.558, 1.996], [4.458, 9.44, 8.954], [2.908, 6.683, 4.498], [8.666, 10.185, 10.353], [8.359, 0.882, 9.651], [12.447, 5.882, 10.888], [12.128, 3.723, 0.448], [5.084, 0.624, 11.181], [4.514, 3.651, 8.891], [0.204, 12.727, 5.766], [1.906, 3.504, 2.674]], "Si": [[2.193, 12.613, 4.63], [12.235, 0.367, 4.192], [10.578, 10.938, 11.416], [6.955, 4.817, 4.222], [6.938, 0.55, 7.883], [13.024, 4.42, 5.573], [0.719, 5.985, 9.248]], "Te": [[5.665, 7.938, 12.665], [8.633, 1.804, 2.068], [2.501, 0.317, 8.536], [2.374, 10.758, 11.708], [12.116, 11.326, 9.435], [11.205, 6.161, 5.333], [3.485, 0.449, 1.103], [5.128, 4.0, 0.548], [11.391, 2.704, 4.666], [0.645, 8.062, 7.859], [13.11, 9.107, 3.578], [8.769, 4.432, 11.868], [1.863, 3.099, 11.571], [10.118, 9.162, 6.869], [9.301, 6.451, 1.842], [2.857, 5.977, 10.656], [3.273, 10.575, 5.738], [6.807, 6.851, 8.88], [0.859, 3.885, 7.809], [10.222, 12.143, 4.505], [1.358, 6.819, 0.44], [10.318, 4.149, 8.285]]}}, "run_times": ["a learned potential's quench at 0.5 K/ps in LAMMPS, 4 melts to a run, 4 runs (399 to 401 atoms): 5,424 to 5,982 s each on 4 vCPUs (AMD EPYC).", "a learned potential's quench of 6 small cells in LAMMPS (80 atoms): 209 s on 4 vCPUs (AMD EPYC).", "r²SCAN-D3 relaxation, 6 runs (78 to 81 atoms): 91 to 453 s each on 16 vCPUs (AMD EPYC, Intel Xeon).", "r²SCAN-D3 single point, 6 runs (78 to 81 atoms): 9 to 19 s each on 16 vCPUs (AMD EPYC, Intel Xeon).", "HSE06 single point, 6 runs (78 to 81 atoms): 24 to 54 s each on 16 vCPUs (AMD EPYC, Intel Xeon)."]}